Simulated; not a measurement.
{"formula": "Sr6Al7O16", "space_group": "I-43d", "property": "phonon spectrum", "method": {"name": "harmonic phonons by finite displacements in r²SCAN", "program": "The DFT code for the forces and phonopy 4.13 for the interpolation, with our own scripts for the force constants and sums", "known_error": "In our tests on crystals that r²SCAN makes metals without moments, the entropy at 298 K was typically 2% from the measured one and at worst 13% too low (13 crystals), the highest optical frequency at Γ, without any longitudinal shift, typically 4% and at worst 14% (14), and the zone's boundary wasn't tested."}, "notes": ["The force constants are from frozen waves at 3 distinct wavevectors, on a superlattice that is at least 21 Å across.", "The electrons are smeared by 0.15 eV, which weakens any anomaly that comes from the Fermi surface.", "The sums over the modes are given whether or not the crystal survives to each temperature, and leave out anharmonicity, thermal expansion and the electrons' part.", "The k-points can move a metal's low modes far: in our tests a denser mesh raised one by half in one metal, and made a large imaginary one real in another.", "An instability that the Fermi surface causes between the calculated wavevectors could be missed, as could a weak one to a uniform strain.", "The Debye temperature is that of a Debye spectrum with the same mean frequency, and can lie far from the usual one, which rests on the sound waves.", "The dispersion's lines are in the reciprocal axes of the conventional cell, and run from Γ up to the wave that doubles the primitive cell. A point with * is interpolated, which is least sure for the lowest branches, and can make a real mode imaginary. Only the lowest and the highest modes are listed, and … stands for the rest."], "caution": "Some of these results are doubtful; see the notes after them.", "values": {"has_imaginary_modes": false, "highest_frequency_cm-1": 893, "optical_frequencies_at_gamma_cm-1": [62, 62, 62, 85, 85, 85, 98, 106, 106, 106, 106, 106, 109, 117, 117, 117, 118, 118, 118, 118, 118, 125, 125, 125, 135, 135, 135, 149, 149, 149, 157, 157, 157, 177, 177, 177, 184, 184, 184, 193, 193, 193, 200, 200, 200, 202, 202, 214, 214, 214, 218, 224, 224, 224, 243, 243, 243, 244, 244, 244, 248, 248, 249, 249, 249, 254, 260, 260, 281, 281, 281, 281, 282, 301, 301, 301, 303, 303, 303, 307, 307, 307, 312, 312, 312, 315, 315, 337, 337, 337, 347, 347, 347, 350, 350, 370, 370, 370, 384, 384, 387, 388, 388, 388, 388, 388, 388, 395, 395, 395, 395, 395, 422, 422, 422, 447, 447, 447, 460, 460, 489, 527, 527, 527, 531, 531, 531, 557, 565, 565, 565, 567, 567, 567, 587, 587, 587, 596, 596, 782, 788, 788, 788, 793, 793, 793, 794, 794, 794, 804, 804, 804, 810, 810, 810, 821, 821, 839, 847, 847, 847, 857, 857, 866, 866, 866, 869, 884, 884, 884, 893], "frequencies_at_zone_boundary_cm-1": {"N": [64, 64, 69, 69, 78, 78, 85, 85, 88, 88, 97, 97, 98, 98, 100, 100, 103, 103, 113, 113, 115, 115, 122, 122, 129, 129, 135, 135, 140, 140, 149, 149, 163, 163, 166, 166, 170, 170, 176, 176, 183, 183, 184, 184, 189, 189, 193, 193, 217, 217, 218, 218, 227, 227, 230, 230, 236, 236, 239, 239, 240, 240, 245, 245, 250, 250, 252, 252, 253, 253, 261, 261, 273, 273, 275, 275, 277, 277, 300, 300, 301, 301, 312, 312, 314, 314, 318, 318, 331, 331, 335, 335, 346, 346, 347, 347, 358, 358, 365, 365, 373, 373, 379, 379, 382, 382, 384, 384, 391, 391, 395, 395, 403, 403, 410, 410, 416, 416, 459, 459, 472, 472, 478, 478, 521, 521, 526, 526, 538, 538, 555, 555, 559, 559, 567, 567, 581, 581, 590, 590, 594, 594, 785, 785, 793, 793, 793, 793, 794, 794, 797, 797, 800, 800, 807, 807, 816, 816, 818, 818, 833, 833, 852, 852, 860, 860, 868, 868, 869, 869, 880, 880, 885, 885], "H": [77, 77, 77, 77, 77, 77, 82, 82, 82, 82, 84, 84, 100, 100, 100, 100, 100, 100, 117, 117, 117, 117, 117, 117, 124, 124, 124, 124, 159, 159, 159, 159, 159, 159, 167, 167, 184, 184, 184, 184, 184, 184, 186, 186, 186, 186, 200, 200, 215, 215, 215, 215, 215, 215, 235, 235, 235, 235, 235, 235, 247, 247, 253, 253, 253, 253, 253, 253, 254, 254, 254, 254, 264, 264, 264, 264, 264, 264, 300, 300, 300, 300, 300, 300, 315, 315, 315, 315, 339, 339, 339, 339, 339, 339, 369, 369, 369, 369, 369, 369, 373, 373, 373, 373, 373, 373, 390, 390, 390, 390, 394, 394, 407, 407, 407, 407, 407, 407, 472, 472, 472, 472, 472, 472, 514, 514, 542, 542, 542, 542, 542, 542, 565, 565, 565, 565, 588, 588, 588, 588, 588, 588, 793, 793, 793, 793, 795, 795, 798, 798, 798, 798, 798, 798, 807, 807, 807, 807, 807, 807, 851, 851, 851, 851, 851, 851, 869, 869, 876, 876, 876, 876, 876, 876]}, "dispersion_cm-1": {"(ζ, 0, 0)": {"ζ = 0": [0, 0, 0, 62, 62, 62, 85, 85, 85, 98, 106, 106, 106, 106, 106, 109, 117, 117, 117, 118, 118, 118, 118, 118, 125, 125, 125, 135, 135, 135, 149, 149, 149, 157, 157, 157, 177, 177, 177, "…", 857, 857, 866, 866, 866, 869, 884, 884, 884, 893], "ζ = 1/2*": [48, 48, 73, 73, 76, 80, 87, 87, 88, 88, 95, 97, 97, 100, 103, 103, 105, 105, 105, 113, 113, "…", 868, 870, 880, 880, 881, 888], "ζ = 1": [77, 77, 77, 77, 77, 77, 82, 82, 82, 82, 84, 84, 100, 100, 100, 100, 100, 100, 117, 117, 117, 117, 117, 117, 124, 124, 124, 124, 159, 159, 159, 159, 159, 159, 167, 167, 184, 184, 184, 184, 184, 184, 186, 186, 186, 186, 200, 200, 215, 215, 215, 215, 215, 215, 235, 235, 235, 235, 235, 235, 247, 247, 253, 253, 253, 253, 253, 253, "…", 798, 798, 798, 798, 798, 798, 807, 807, 807, 807, 807, 807, 851, 851, 851, 851, 851, 851, 869, 869, 876, 876, 876, 876, 876, 876]}, "(ζ, ζ, 0)": {"ζ = 0": [0, 0, 0, 62, 62, 62, 85, 85, 85, 98, 106, 106, 106, 106, 106, 109, 117, 117, 117, 118, 118, 118, 118, 118, 125, 125, 125, 135, 135, 135, 149, 149, 149, 157, 157, 157, 177, 177, 177, "…", 857, 857, 866, 866, 866, 869, 884, 884, 884, 893], "ζ = 1/4*": [35, 38, 63, 69, 69, 70, 84, 84, 87, 94, 97, 99, 100, 102, 103, "…", 869, 882, 882, 884, 890], "ζ = 1/2": [64, 64, 69, 69, 78, 78, 85, 85, 89, 89, 97, 97, 98, 98, 100, 100, 103, 103, 113, 113, 115, 115, 122, 122, 129, 129, 135, 135, 140, 140, "…", 860, 860, 868, 868, 869, 869, 880, 880, 885, 885]}, "(ζ, ζ, ζ)": {"ζ = 0": [0, 0, 0, 62, 62, 62, 85, 85, 85, 98, 106, 106, 106, 106, 106, 109, 117, 117, 117, 118, 118, 118, 118, 118, 125, 125, 125, 135, 135, 135, 149, 149, 149, 157, 157, 157, 177, 177, 177, "…", 857, 857, 866, 866, 866, 869, 884, 884, 884, 893], "ζ = 1/2*": [75, 75, 75, 75, 77, 77, 82, 82, 88, 88, 94, 94, 94, 94, 95, 95, 107, 107, 107, 107, 119, 119, 119, 119, 140, 140, 141, 141, 143, 143, 143, 143, 165, 165, 165, 165, 169, 169, 169, 169, 176, 176, 186, 186, "…", 821, 821, 841, 841, 841, 841, 862, 862, 868, 868, 868, 868, 882, 882, 882, 882], "ζ = 1": [77, 77, 77, 77, 77, 77, 82, 82, 82, 82, 84, 84, 100, 100, 100, 100, 100, 100, 117, 117, 117, 117, 117, 117, 124, 124, 124, 124, 159, 159, 159, 159, 159, 159, 167, 167, 184, 184, 184, 184, 184, 184, 186, 186, 186, 186, 200, 200, 215, 215, 215, 215, 215, 215, 235, 235, 235, 235, 235, 235, 247, 247, 253, 253, 253, 253, 253, 253, "…", 798, 798, 798, 798, 798, 798, 807, 807, 807, 807, 807, 807, 851, 851, 851, 851, 851, 851, 869, 869, 876, 876, 876, 876, 876, 876]}}, "density_of_states": {"bin_width_cm-1": 50, "percent_of_modes": [0, 8, 10, 10, 10, 8, 9, 10, 3, 3, 4, 7, 0, 0, 0, 6, 6, 6]}, "mean_frequency_cm-1": 387, "mean_frequency_by_element_cm-1": {"Sr": 137, "Al": 476, "O": 441}, "debye_temperature_of_the_mean_frequency_K": 742, "widest_gap_cm-1": 185, "branch_groups": [{"branches": 118, "range_cm-1": [0, 422], "kinetic_energy_percent": {"O": 54, "Sr": 30, "Al": 16}}, {"branches": 6, "range_cm-1": [447, 489], "kinetic_energy_percent": {"O": 56, "Al": 43}}, {"branches": 18, "range_cm-1": [514, 597], "kinetic_energy_percent": {"Al": 68, "O": 32}}, {"branches": 32, "range_cm-1": [782, 893], "kinetic_energy_percent": {"O": 74, "Al": 26}}], "zero_point_energy_meV_per_atom": 71.9, "vibrational_free_energy_meV_per_atom": {"50 K": 72, "100 K": 70, "200 K": 61, "298 K": 45, "600 K": -40, "1000 K": -206}, "vibrational_entropy_J_per_K_mol_atoms": {"50 K": 1.2, "100 K": 4.8, "200 K": 12.6, "298 K": 19.2, "600 K": 33.8, "1000 K": 45.8}, "isochoric_heat_capacity_J_per_K_mol_atoms": {"50 K": 2.9, "100 K": 7.8, "200 K": 14.7, "298 K": 18.4, "600 K": 22.7, "1000 K": 24.1}, "isochoric_specific_heat_at_298_K_J_per_g_K": 0.549, "mean_on_site_force_constant_N_per_m": {"Sr": 117, "Al": 438, "O": 240}, "rms_displacement_along_one_axis_at_298_K_Å": {"Sr": 0.085, "Al": 0.068, "O": 0.088}, "rms_displacement_along_one_axis_at_0_K_Å": {"Sr": 0.041, "Al": 0.043, "O": 0.058}}, "structure": {"cell": {"a": 12.351}, "sites": [["Sr", "24d", 0.1068, 0, 0.25], ["Al", "12a", 0.375, 0, 0.25], ["Al", "16c", 0.2339, 0.2339, 0.2339], ["O", "16c", 0.0646, 0.0646, 0.0646], ["O", "48e", 0.0366, 0.0447, 0.6473]], "relaxed_in": "r²SCAN", "starting_structure": "a guess, made by putting other elements into another crystal's structure, and relaxing or resizing it with learned potentials"}, "ground_state": {"method": "r²SCAN", "program": "dft", "energy_above_hull_meV_per_atom": 0, "magnetic_order": "none"}, "notes_on_the_results": {"notes": ["The zone's boundary is listed only where a wave doubles the cell. The softest mode there has 64% of its kinetic energy on Sr, 22% on O and 14% on Al, and moves the atoms mostly across the wavevector. Sr moves furthest.", "It's calculated as a metal, without LO–TO splitting, so if the real crystal has a gap, the top of each band of modes may be too low.", "The remaining notes are on the crystal's structure and ground state.", "The ground state's Fermi level lies about 0.9 eV above a gap of about 3.8 eV, with 2 electrons between them for every 58 atoms."]}, "run_times": {"this_property": ["r²SCAN single point, 69 runs: from 35 s (58 atoms, 128 k-points) to 7.2 min (116 atoms, 64 k-points) on 16 vCPUs, summing to 4.4 h.", "phonopy, phonon spectrum and thermal properties from given force constants (58 atoms): 4 s on 4 vCPUs (AMD EPYC).", "phonopy, phonon density of states from given force constants (58 atoms): 4 s on 4 vCPUs (AMD EPYC).", "phonopy, phonon dispersion from given force constants (58 atoms): 3 s on 4 vCPUs (AMD EPYC).", "Together these used 70 vCPU-hours."]}}